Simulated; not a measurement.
{"material": "Pm-3m ScAl₃(111) on P6₃/mmc BN(0001)", "family": "metals on semiconductors and insulators", "design": {"substrate": "BN", "film": "ScAl3", "fit": 1}, "method": "One abrupt interface between two stoichiometric slabs in vacuum, at 0 K, with the film strained to the substrate. Indices are on the axes of each space group's standard setting. Each crystal was relaxed beforehand in r²SCAN+rVV10 in VASP. The learned potential PET-MAD ranked its faces and endings, and with D3 chose the arrangement, and but for magnetic metals and some other magnets set the film's thinning and inner displacements and each slab's far face, which DFT holds as they are. r²SCAN+rVV10 in our DFT code (PAW, 480 eV, dipole correction) relaxed up to 6 Å on each side of the interface, and the same atoms of each slab alone, for up to three pairs of endings. The values are those of the pair with the highest work of separation less the cost of its two cuts, which is the potential's less what the bare slabs gain in DFT. Band edges are those of the unstrained bulk crystals in HSE06, plus any spin–orbit shift from r²SCAN in VASP, lined up by the atoms' potentials in each slab's middle, and followed to the interface along any field there.", "check_against_measurements": {"summary": "The barriers were compared with published measurements on 249 pairs, whatever face was measured and with a pair's two barriers related by its measured gap, and were 0.45 eV off for electrons and 0.53 for holes (root mean square), with the largest misses on wide gaps. Their differences between two substrates under one metal beat predicting none, though for electrons only narrowly without the gaps of over 5 eV, but those between two metals on one substrate didn't: they were 0.44 eV off against 0.38, though 70% of those measured at 0.2 eV or more had the right sign. The works were compared with those of 62 pairs, mostly from liquid drops on ceramics or glass and then raised by 28% (the median by which the solid metals' calculated surface energies exceed their liquids' measured surface tensions), and were 0.76 J/m² too high on average, most of all on nitrides, SiC and diamond, and their differences were worse than predicting none (1.04 against 0.54 J/m²). The dipole is unchecked. Where two metals' barriers were calculated to differ by 0.65 eV or more, the measured difference was typically a third of that, so a ranking of metals is the calculation's, and may not hold in real contacts. The 25 electron barriers that were calculated at 0.6 eV or less, with 1.5 eV or more for holes, were 0.5 eV too low on average. About a fifth of the library was added after this comparison: most of its magnets, ordered alloys and semimetals, every crystal of over 24 atoms, and those with Pr, Nd or a noble gas. Eleven electron barriers with those metals, seven of them Cr's, were then 0.77 eV off, or 0.43 without Cr on BN, which was 2.2 eV too low. Three more were stopped unfinished.", "properties": {"electron barrier": {"bar": "missed, with an error in a change of substrate of 0.63 eV, against a bar of 0.40 and 1.31 for predicting no change", "least_change_taken_as_resolved": "0.65 eV"}, "hole barrier": {"bar": "missed, with an error in a change of substrate of 0.80 eV, against a bar of 0.40 and 1.71 for predicting no change", "least_change_taken_as_resolved": "0.8 eV"}}, "failed": {"a barrier's change between two metals on one substrate": "an error of 0.44 eV, against a bar of 0.40 and 0.38 for predicting no change", "work of separation": "an error in a change of 1.04 J/m², against a bar of 0.45 and 0.54 for predicting no change"}}, "known_limit": "Against measurements of liquid metals on crystals with a gap, this method's works of separation did worse than predicting no change. They are those of ideal, clean faces, and can be many times the measured ones, above all on diamond, SiC and nitrides.", "warnings": ["Nothing tests how far the two crystals would react in time, or whether this interface could be grown. Other faces, endings or oxygen contents can give very different values."], "substrate": {"formula": "BN", "space_group": "P6_3/mmc", "lattice_lengths_A": [2.502, 2.502, 6.471], "face": "(0001)", "cells_in_the_ending": 1, "outer_planes_before_relaxing": "BN, BN at 3.2 Å", "on_the_relaxed_bare_face": "each element's outermost atom lies at a depth of 0.0 Å for B and 0.0 Å for N", "hse06_gap_eV": 5.52, "r2scan_rvv10_gap_without_spin_orbit_coupling_eV": 4.72, "spin_orbit_coupling_included": false, "bare_ionisation_energy_eV": 6.58, "bare_electron_affinity_eV": 1.07}, "film": {"formula": "ScAl3", "space_group": "Pm-3m", "lattice_lengths_A": [4.079, 4.079, 4.079], "face": "(111)", "cells_in_the_ending": 1, "outer_planes_before_relaxing": "ScAl₃, ScAl₃ at 2.4 Å", "on_the_relaxed_bare_face": "each element's outermost atom lies at a depth of 0.0 Å for Al and 0.2 Å for Sc", "note": "The lattice lengths are the unstrained crystal's, and the bare levels the strained film's.", "bare_work_function_eV": 4.38}, "fit": "3 cells of ScAl₃(111) on 16 of BN(0001), with [11-2] along [11-20], in 86.8 Å² and 252 atoms; the film is strained by +0.2% and +0.2% in the plane and +0.1% along its normal", "values": {"electron_barrier_eV": 2.82, "hole_barrier_eV": 2.7, "work_of_separation_J_per_m2": 0.34, "shortest_distance_across_A": 3.67, "interface_dipole_eV": 0.49}, "standard_errors": {}, "definitions": {"electron_barrier_eV": "The substrate's conduction edge less the Fermi level.", "hole_barrier_eV": "The Fermi level less the substrate's valence edge.", "work_of_separation_J_per_m2": "The energy to part the interface into two relaxed slabs, with the film still strained.", "shortest_distance_across_A": "The shortest distance between an atom of the substrate and one of the film.", "interface_dipole_eV": "How far joining raises the film's levels against the substrate's, from where a common vacuum level puts them."}, "search": ["the learned potential PET-MAD, with D3's dispersion, relaxed 32 placings, and has a work of separation of 0.22 J/m² for this one", "BN ends, before relaxing and in one cell of its face, in BN, BN at 3.2 Å", "ScAl₃ ends, before relaxing and in one cell of its face, in ScAl₃, ScAl₃ at 2.4 Å"], "other_endings": [], "bonding": "shortest distance across 3.67 Å (Al–B, the film's atom first); contacts within 1.17 times their covalent radii and 0.7 Å of both atoms' shortest: none", "structure": {"cell_A": [[10.009, 0.0, 0.0], [-5.005, 8.668, 0.0], [0.0, 0.0, 43.2]], "symbols": "B N B N B N B N B N B N B N B N B N B N B N B N B N B N B N B N B N B N B N B N B N B N B N B N B N B N B N B N B N B N B N B N B N B N B N B N B N B N B N B N B N B N B N B N B N B N B N B N B N B N B N B N B N B N B N B N B N B N B N B N B N B N B N B N B N B N B N B N B N B N B N B N B N B N B N B N B N B N B N B N B N B N B N B N B N B N B N B N B N B N B N B N B N B N B N B N Sc Al Al Al Sc Al Al Al Sc Al Al Al Sc Al Al Al Sc Al Al Al Sc Al Al Al Sc Al Al Al Sc Al Al Al Sc Al Al Al Sc Al Al Al Sc Al Al Al Sc Al Al Al Sc Al Al Al Sc Al Al Al Sc Al Al Al", "substrate_atoms": 192, "positions_from_the_learned_potential_A": [[0.02, 1.44, 6.73], [1.27, 0.72, 6.73], [1.24, 0.71, 10.06], [-0.01, 1.44, 10.06], [0.0, 1.44, 13.43], [1.25, 0.72, 13.43], [1.25, 0.72, 16.66], [0.0, 1.44, 16.66], [0.01, 1.44, 20.02], [1.26, 0.72, 20.02], [1.25, 0.72, 23.37], [0.0, 1.43, 23.31], [-1.23, 3.61, 6.73], [0.02, 2.89, 6.73], [-0.01, 2.88, 10.06], [-1.26, 3.6, 10.06], [-1.25, 3.61, 13.43], [0.0, 2.89, 13.43], [0.0, 2.89, 16.66], [-1.25, 3.61, 16.66], [-1.25, 3.61, 20.01], [0.01, 2.89, 20.01], [0.0, 2.88, 23.28], [-1.25, 3.6, 23.26], [-2.49, 5.78, 6.73], [-1.23, 5.06, 6.73], [-1.26, 5.05, 10.06], [-2.51, 5.77, 10.06], [-2.5, 5.78, 13.43], [-1.25, 5.06, 13.43], [-1.25, 5.06, 16.66], [-2.5, 5.78, 16.66], [-2.5, 5.78, 20.02], [-1.25, 5.05, 20.01], [-1.25, 5.04, 23.28], [-2.5, 5.77, 23.3], [-3.74, 7.95, 6.73], [-2.49, 7.22, 6.73], [-2.51, 7.21, 10.06], [-3.76, 7.94, 10.06], [-3.75, 7.95, 13.43], [-2.5, 7.22, 13.43], [-2.5, 7.22, 16.66], [-3.75, 7.95, 16.66], [-3.75, 7.94, 20.02], [-2.5, 7.22, 20.02], [-2.5, 7.21, 23.37], [-3.75, 7.94, 23.45], [2.52, 1.44, 6.73], [3.77, 0.72, 6.73], [3.74, 0.71, 10.06], [2.49, 1.44, 10.06], [2.5, 1.44, 13.43], [3.75, 0.72, 13.43], [3.75, 0.72, 16.66], [2.5, 1.44, 16.66], [2.51, 1.44, 20.02], [3.76, 0.72, 20.01], [3.76, 0.71, 23.3], [2.5, 1.44, 23.3], [1.27, 3.61, 6.73], [2.52, 2.89, 6.73], [2.49, 2.88, 10.06], [1.24, 3.6, 10.06], [1.25, 3.61, 13.43], [2.5, 2.89, 13.43], [2.5, 2.89, 16.66], [1.25, 3.61, 16.66], [1.26, 3.61, 20.01], [2.51, 2.89, 20.01], [2.51, 2.88, 23.28], [1.25, 3.6, 23.27], [0.02, 5.78, 6.73], [1.27, 5.06, 6.73], [1.24, 5.05, 10.06], [-0.01, 5.77, 10.06], [0.0, 5.78, 13.43], [1.25, 5.06, 13.43], [1.25, 5.06, 16.66], [0.0, 5.78, 16.66], [0.01, 5.78, 20.02], [1.26, 5.05, 20.02], [1.25, 5.05, 23.26], [0.0, 5.77, 23.27], [-1.23, 7.95, 6.73], [0.02, 7.22, 6.73], [-0.01, 7.21, 10.06], [-1.26, 7.94, 10.06], [-1.25, 7.95, 13.43], [0.0, 7.22, 13.43], [0.0, 7.22, 16.66], [-1.25, 7.95, 16.66], [-1.25, 7.94, 20.02], [0.01, 7.22, 20.01], [0.0, 7.21, 23.28], [-1.25, 7.94, 23.31], [5.02, 1.44, 6.73], [6.27, 0.72, 6.73], [6.25, 0.71, 10.06], [4.99, 1.44, 10.06], [5.0, 1.44, 13.43], [6.26, 0.72, 13.43], [6.26, 0.72, 16.66], [5.0, 1.44, 16.66], [5.01, 1.44, 20.01], [6.26, 0.72, 20.01], [6.26, 0.71, 23.27], [5.01, 1.43, 23.27], [3.77, 3.61, 6.73], [5.02, 2.89, 6.73], [5.0, 2.88, 10.06], [3.74, 3.6, 10.06], [3.75, 3.61, 13.43], [5.0, 2.89, 13.43], [5.0, 2.89, 16.66], [3.75, 3.61, 16.66], [3.76, 3.61, 20.01], [5.01, 2.89, 20.01], [5.0, 2.88, 23.27], [3.76, 3.6, 23.26], [2.52, 5.78, 6.73], [3.77, 5.06, 6.73], [3.74, 5.05, 10.06], [2.49, 5.77, 10.06], [2.5, 5.78, 13.43], [3.75, 5.06, 13.43], [3.75, 5.06, 16.66], [2.5, 5.78, 16.66], [2.51, 5.78, 20.02], [3.76, 5.05, 20.01], [3.76, 5.05, 23.28], [2.5, 5.77, 23.27], [1.27, 7.95, 6.73], [2.52, 7.22, 6.73], [2.49, 7.21, 10.06], [1.24, 7.94, 10.06], [1.25, 7.95, 13.43], [2.5, 7.22, 13.43], [2.5, 7.22, 16.66], [1.25, 7.95, 16.66], [1.26, 7.94, 20.01], [2.51, 7.22, 20.01], [2.5, 7.21, 23.28], [1.25, 7.94, 23.26], [7.52, 1.44, 6.73], [8.77, 0.72, 6.73], [8.75, 0.71, 10.06], [7.5, 1.44, 10.06], [7.51, 1.44, 13.43], [8.76, 0.72, 13.43], [8.76, 0.72, 16.66], [7.51, 1.44, 16.66], [7.51, 1.44, 20.01], [8.76, 0.72, 20.01], [8.76, 0.71, 23.3], [7.51, 1.44, 23.27], [6.27, 3.61, 6.73], [7.52, 2.89, 6.73], [7.5, 2.88, 10.06], [6.25, 3.6, 10.06], [6.26, 3.61, 13.43], [7.51, 2.89, 13.43], [7.51, 2.89, 16.66], [6.26, 3.61, 16.66], [6.26, 3.61, 20.01], [7.51, 2.89, 20.01], [7.51, 2.88, 23.27], [6.26, 3.6, 23.27], [5.02, 5.78, 6.73], [6.27, 5.06, 6.73], [6.25, 5.05, 10.06], [4.99, 5.77, 10.06], [5.0, 5.78, 13.43], [6.26, 5.06, 13.43], [6.26, 5.06, 16.66], [5.0, 5.78, 16.66], [5.01, 5.78, 20.02], [6.26, 5.05, 20.01], [6.26, 5.05, 23.3], [5.01, 5.77, 23.31], [3.77, 7.95, 6.73], [5.02, 7.22, 6.73], [5.0, 7.21, 10.06], [3.74, 7.94, 10.06], [3.75, 7.95, 13.43], [5.0, 7.22, 13.43], [5.0, 7.22, 16.66], [3.75, 7.95, 16.66], [3.76, 7.94, 20.02], [5.01, 7.22, 20.02], [5.0, 7.21, 23.36], [3.75, 7.94, 23.3], [-0.42, 2.15, 36.39], [-2.9, 6.46, 36.47], [7.11, 3.62, 36.46], [-0.44, 5.04, 36.46], [1.26, 5.04, 34.0], [-1.25, 3.61, 34.07], [-1.25, 6.48, 34.07], [1.27, 2.15, 34.07], [-2.08, 5.04, 31.69], [0.42, 0.71, 31.69], [0.42, 3.6, 31.69], [7.93, 2.15, 31.69], [-0.41, 2.15, 29.37], [-2.9, 6.48, 29.33], [7.1, 3.61, 29.32], [-0.42, 5.04, 29.31], [1.26, 5.05, 26.99], [-1.26, 3.63, 26.92], [-1.26, 6.46, 26.93], [1.29, 2.15, 26.92], [4.59, 5.04, 36.39], [7.11, 0.69, 36.47], [2.1, 6.51, 36.46], [4.57, 7.93, 36.46], [-3.75, 7.93, 34.0], [3.75, 6.5, 34.07], [8.76, 0.7, 34.07], [6.27, 5.04, 34.07], [2.93, 7.93, 31.69], [5.43, 3.6, 31.69], [5.43, 6.49, 31.69], [2.93, 5.04, 31.69], [4.6, 5.04, 29.37], [7.1, 0.7, 29.33], [2.1, 6.5, 29.31], [4.58, 7.93, 29.32], [-3.74, 7.94, 27.01], [3.75, 6.52, 26.92], [8.75, 0.68, 26.94], [6.3, 5.05, 26.94], [-0.42, 7.93, 36.39], [2.1, 3.58, 36.47], [2.1, 0.73, 36.46], [4.57, 2.15, 36.46], [6.26, 2.15, 34.0], [3.75, 0.72, 34.07], [3.75, 3.59, 34.07], [1.27, 7.93, 34.07], [2.93, 2.15, 31.69], [0.42, 6.49, 31.69], [5.43, 0.71, 31.69], [-2.08, 7.93, 31.69], [-0.41, 7.93, 29.37], [2.1, 3.59, 29.32], [2.1, 0.72, 29.32], [4.58, 2.16, 29.32], [6.26, 2.16, 27.02], [3.74, 0.74, 26.94], [3.75, 3.57, 26.92], [1.29, 7.94, 26.92]], "relaxed_positions_A": [[0.02, 1.44, 6.73], [1.27, 0.72, 6.73], [1.24, 0.71, 10.06], [-0.01, 1.44, 10.06], [0.0, 1.44, 13.43], [1.25, 0.72, 13.43], [1.25, 0.72, 16.66], [0.0, 1.44, 16.66], [0.0, 1.45, 19.94], [1.25, 0.72, 19.94], [1.25, 0.73, 23.26], [-0.0, 1.45, 23.23], [-1.23, 3.61, 6.73], [0.02, 2.89, 6.73], [-0.01, 2.88, 10.06], [-1.26, 3.6, 10.06], [-1.25, 3.61, 13.43], [0.0, 2.89, 13.43], [0.0, 2.89, 16.66], [-1.25, 3.61, 16.66], [-1.26, 3.61, 19.93], [-0.0, 2.89, 19.93], [-0.01, 2.89, 23.21], [-1.26, 3.62, 23.19], [-2.49, 5.78, 6.73], [-1.23, 5.06, 6.73], [-1.26, 5.05, 10.06], [-2.51, 5.77, 10.06], [-2.5, 5.78, 13.43], [-1.25, 5.06, 13.43], [-1.25, 5.06, 16.66], [-2.5, 5.78, 16.66], [-2.5, 5.78, 19.93], [-1.25, 5.05, 19.93], [-1.26, 5.06, 23.2], [-2.51, 5.78, 23.22], [-3.74, 7.95, 6.73], [-2.49, 7.22, 6.73], [-2.51, 7.21, 10.06], [-3.76, 7.94, 10.06], [-3.75, 7.95, 13.43], [-2.5, 7.22, 13.43], [-2.5, 7.22, 16.66], [-3.75, 7.95, 16.66], [-3.75, 7.94, 19.94], [-2.51, 7.22, 19.94], [-2.5, 7.22, 23.26], [-3.76, 7.94, 23.32], [2.52, 1.44, 6.73], [3.77, 0.72, 6.73], [3.74, 0.71, 10.06], [2.49, 1.44, 10.06], [2.5, 1.44, 13.43], [3.75, 0.72, 13.43], [3.75, 0.72, 16.66], [2.5, 1.44, 16.66], [2.5, 1.45, 19.93], [3.75, 0.72, 19.93], [3.75, 0.72, 23.22], [2.5, 1.45, 23.22], [1.27, 3.61, 6.73], [2.52, 2.89, 6.73], [2.49, 2.88, 10.06], [1.24, 3.6, 10.06], [1.25, 3.61, 13.43], [2.5, 2.89, 13.43], [2.5, 2.89, 16.66], [1.25, 3.61, 16.66], [1.25, 3.61, 19.93], [2.5, 2.89, 19.93], [2.5, 2.89, 23.21], [1.25, 3.61, 23.2], [0.02, 5.78, 6.73], [1.27, 5.06, 6.73], [1.24, 5.05, 10.06], [-0.01, 5.77, 10.06], [0.0, 5.78, 13.43], [1.25, 5.06, 13.43], [1.25, 5.06, 16.66], [0.0, 5.78, 16.66], [-0.0, 5.78, 19.93], [1.25, 5.06, 19.93], [1.25, 5.06, 23.19], [-0.0, 5.77, 23.2], [-1.23, 7.95, 6.73], [0.02, 7.22, 6.73], [-0.01, 7.21, 10.06], [-1.26, 7.94, 10.06], [-1.25, 7.95, 13.43], [0.0, 7.22, 13.43], [0.0, 7.22, 16.66], [-1.25, 7.95, 16.66], [-1.25, 7.94, 19.94], [-0.0, 7.22, 19.93], [-0.01, 7.22, 23.21], [-1.25, 7.95, 23.23], [5.02, 1.44, 6.73], [6.27, 0.72, 6.73], [6.25, 0.71, 10.06], [4.99, 1.44, 10.06], [5.0, 1.44, 13.43], [6.26, 0.72, 13.43], [6.26, 0.72, 16.66], [5.0, 1.44, 16.66], [5.0, 1.44, 19.93], [6.25, 0.72, 19.93], [6.25, 0.72, 23.2], [5.0, 1.44, 23.2], [3.77, 3.61, 6.73], [5.02, 2.89, 6.73], [5.0, 2.88, 10.06], [3.74, 3.6, 10.06], [3.75, 3.61, 13.43], [5.0, 2.89, 13.43], [5.0, 2.89, 16.66], [3.75, 3.61, 16.66], [3.75, 3.61, 19.93], [5.0, 2.89, 19.93], [5.01, 2.88, 23.2], [3.75, 3.6, 23.2], [2.52, 5.78, 6.73], [3.77, 5.06, 6.73], [3.74, 5.05, 10.06], [2.49, 5.77, 10.06], [2.5, 5.78, 13.43], [3.75, 5.06, 13.43], [3.75, 5.06, 16.66], [2.5, 5.78, 16.66], [2.5, 5.78, 19.93], [3.75, 5.05, 19.93], [3.75, 5.05, 23.21], [2.5, 5.78, 23.2], [1.27, 7.95, 6.73], [2.52, 7.22, 6.73], [2.49, 7.21, 10.06], [1.24, 7.94, 10.06], [1.25, 7.95, 13.43], [2.5, 7.22, 13.43], [2.5, 7.22, 16.66], [1.25, 7.95, 16.66], [1.25, 7.95, 19.93], [2.5, 7.22, 19.93], [2.5, 7.22, 23.21], [1.25, 7.94, 23.19], [7.52, 1.44, 6.73], [8.77, 0.72, 6.73], [8.75, 0.71, 10.06], [7.5, 1.44, 10.06], [7.51, 1.44, 13.43], [8.76, 0.72, 13.43], [8.76, 0.72, 16.66], [7.51, 1.44, 16.66], [7.51, 1.44, 19.93], [8.76, 0.72, 19.93], [8.76, 0.72, 23.22], [7.5, 1.44, 23.2], [6.27, 3.61, 6.73], [7.52, 2.89, 6.73], [7.5, 2.88, 10.06], [6.25, 3.6, 10.06], [6.26, 3.61, 13.43], [7.51, 2.89, 13.43], [7.51, 2.89, 16.66], [6.26, 3.61, 16.66], [6.26, 3.61, 19.93], [7.5, 2.88, 19.93], [7.5, 2.89, 23.2], [6.25, 3.61, 23.2], [5.02, 5.78, 6.73], [6.27, 5.06, 6.73], [6.25, 5.05, 10.06], [4.99, 5.77, 10.06], [5.0, 5.78, 13.43], [6.26, 5.06, 13.43], [6.26, 5.06, 16.66], [5.0, 5.78, 16.66], [5.0, 5.77, 19.94], [6.25, 5.05, 19.93], [6.25, 5.06, 23.22], [5.0, 5.78, 23.23], [3.77, 7.95, 6.73], [5.02, 7.22, 6.73], [5.0, 7.21, 10.06], [3.74, 7.94, 10.06], [3.75, 7.95, 13.43], [5.0, 7.22, 13.43], [5.0, 7.22, 16.66], [3.75, 7.95, 16.66], [3.75, 7.94, 19.94], [5.01, 7.22, 19.94], [5.0, 7.22, 23.26], [3.75, 7.95, 23.22], [-0.41, 2.16, 36.43], [-2.9, 6.47, 36.51], [7.11, 3.63, 36.51], [-0.43, 5.05, 36.51], [1.26, 5.05, 34.05], [-1.25, 3.62, 34.11], [-1.25, 6.49, 34.11], [1.27, 2.16, 34.11], [-2.07, 5.05, 31.73], [0.43, 0.72, 31.74], [0.43, 3.61, 31.73], [7.94, 2.16, 31.73], [-0.41, 2.16, 29.41], [-2.89, 6.48, 29.34], [7.11, 3.62, 29.34], [-0.43, 5.05, 29.35], [1.26, 5.05, 27.04], [-1.25, 3.63, 26.9], [-1.25, 6.47, 26.89], [1.29, 2.16, 26.91], [4.59, 5.05, 36.43], [7.11, 0.69, 36.51], [2.11, 6.52, 36.51], [4.57, 7.94, 36.51], [-3.74, 7.94, 34.05], [3.76, 6.51, 34.11], [8.76, 0.71, 34.11], [6.28, 5.05, 34.11], [2.93, 7.94, 31.73], [5.43, 3.61, 31.74], [5.43, 6.5, 31.73], [2.93, 5.05, 31.73], [4.6, 5.05, 29.41], [7.12, 0.7, 29.35], [2.11, 6.51, 29.34], [4.58, 7.94, 29.34], [-3.74, 7.94, 27.03], [3.75, 6.52, 26.91], [8.76, 0.69, 26.9], [6.29, 5.05, 26.91], [-0.41, 7.94, 36.43], [2.11, 3.58, 36.51], [2.11, 0.74, 36.51], [4.57, 2.16, 36.51], [6.27, 2.16, 34.05], [3.76, 0.73, 34.11], [3.76, 3.6, 34.11], [1.27, 7.94, 34.11], [2.93, 2.16, 31.73], [0.43, 6.5, 31.74], [5.43, 0.72, 31.73], [-2.07, 7.94, 31.73], [-0.4, 7.94, 29.41], [2.11, 3.58, 29.35], [2.1, 0.73, 29.34], [4.58, 2.16, 29.35], [6.27, 2.16, 27.04], [3.75, 0.74, 26.91], [3.75, 3.58, 26.88], [1.29, 7.94, 26.9]], "largest_force_eV_per_A": 0.177}, "run_times": ["structure search with the learned potential PET-MAD and D3 (252 atoms): 1,327 s on 16 vCPUs (AMD EPYC).", "r²SCAN+rVV10 potentials and edges of a bulk crystal in our DFT code (4 atoms): 3 s on 16 vCPUs (AMD EPYC).", "HSE06 band edges of a bulk crystal in our DFT code (4 atoms): 4 s on 16 vCPUs (AMD EPYC).", "r²SCAN+rVV10 relaxation of a slab in our DFT code, 3 runs (60 to 252 atoms): 31 to 317 s each on 16 vCPUs (Intel Xeon).", "r²SCAN+rVV10 single point of a slab in our DFT code, 3 runs (60 to 252 atoms): 32 to 265 s each on 16 vCPUs (Intel Xeon)."]}